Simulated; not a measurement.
{"title": "Ordered monolayers of R–PO(OH)₂ (R = ethyl) on bare wurtzite ZnO(10-10)", "method": "Plane-wave PAW DFT in VASP 6.6.1, at 0 K with no vibrations. rev-vdW-DF2 relaxed the structures, and r²SCAN+rVV10, optB88-vdW and BEEF-vdW are single points on those. The three vdW-DFs use VASP's recommended PAW datasets at 500 eV, and r²SCAN+rVV10 harder ones at 600 eV. The single points have real-space projectors, a dipole correction and on a metal a finer mesh of k-points than the relaxations. Smearing is Gaussian, of 0.15 eV on a metal and otherwise 0.03, and energies are extrapolated to none. At each density, rigid molecules with extended chains were packed from random starts, the learned potential PET-MAD-S with D3 relaxed and varied the best of those, and DFT relaxed the lowest few. The free molecule is the lowest of up to four conformers, with its chain extended. A second search on the potential began from the lowest arrangements of the heads and their protons that it had found with ethyl tails.", "known_errors": "This kind of calculation missed our marks against measured monolayers, each of which was compared at its measured density, or else at the one with the lowest energy per molecule. For 33 layers the change of work function was off by 0.5 to 0.6 eV (69 to 87%, by the functional), mostly too negative, which is about as poor as guessing one value. Only 8 of those were measured from a clean face, and there rev-vdW-DF2 was off by 0.4 eV (56%). The tilts of 22 were off by 23° (109%), mostly too large. The thicknesses of 13 were off by 18%, and the densities of 18 by 19%, both mostly too small. The energies are unchecked. A second, harder search of 55 random layers found a packing over 0.1 eV lower for 3 of them, by up to 0.3 eV (16%). It moved their changes of work function, which depend strongly on the packing, by about 0.14 eV (12%) on average, and by up to 1.6 eV. Finer k-points moved 16 layers' energies by at most 0.02 eV (0.3% on average). The layer is a perfect crystal with at most three molecules in its cell, on a flat face. So small a cell can space the heads unevenly, which overstates a layer's crowding. A real layer has disordered chains, domains and pinholes, and may rebuild the face, as thiolates do on Cu, Ag and Au by binding adatoms. The search started from the stated form of the head, with acidic protons free to move, so another form may be lower. No barrier to forming the layer, or to its falling apart, was calculated. The energies leave out the entropy that a gas loses on binding, and any solvent, so they don't by themselves say which density forms. ", "face": {"name": "bare wurtzite ZnO(10-10)", "made": "The slab was cut from the bulk crystal, with 4 bilayers, of which the lowest 2 are held. Its back is bare and relaxed. It keeps the lattice constants of r²SCAN+rVV10, and was relaxed again in each layer's own cell."}, "molecule": {"formula": "C₂H₇O₃P", "smiles": "OP(=O)(O)CC", "R": "ethyl"}, "equation": "R–PO(OH)₂ → RPO₃H* + H*", "notation": "* marks what is on the face, and a negative energy is downhill from the clean face and the gas. The H* is on one of the face's anions. A tilt is from the face's normal, and the thickness runs from the clean face's highest atom to each molecule's highest, both other than H, and is averaged over the cell's molecules. The change of work function is that of the vacuum level over the face, against that under the slab. It leaves out band bending.", "layers": [{"molecules_per_nm²": 3.98, "area_per_molecule_Å²": 25.1, "molecules_in_the_cell": 2, "k_points": "2×3", "energy_of_the_equation_per_molecule_eV": {"rev-vdW-DF2": -3.02, "r²SCAN+rVV10": -3.28, "optB88-vdW": -3.23, "BEEF-vdW": -2.63}, "energy_per_area_in_rev-vdW-DF2_eV_per_nm²": -12.0, "change_of_work_function_eV": {"rev-vdW-DF2": -0.25, "r²SCAN+rVV10": -0.14, "optB88-vdW": -0.25, "BEEF-vdW": -0.11}, "thickness_Å": 4.8, "each_molecule's_bonds_to_the_face_Å": ["O–Zn 1.91", "O–Zn 1.93, O–Zn 1.94"], "packings_relaxed_with_the_potential": 476, "DFT's_other_packings_above_it_eV_per_molecule": [0.01, 0.02, 0.03], "doubts": ["Some of these results are doubtful; see the notes after them."], "notes_on_the_results": {"doubts": ["A proton has passed between the cell's heads, which hold 0 and 2 acidic H, so the equation gives only their average form."]}}, {"molecules_per_nm²": 2.98, "area_per_molecule_Å²": 33.5, "molecules_in_the_cell": 1, "k_points": "3×3", "energy_of_the_equation_per_molecule_eV": {"rev-vdW-DF2": -3.43, "r²SCAN+rVV10": -3.73, "optB88-vdW": -3.64, "BEEF-vdW": -3.06}, "energy_per_area_in_rev-vdW-DF2_eV_per_nm²": -10.2, "change_of_work_function_eV": {"rev-vdW-DF2": -0.59, "r²SCAN+rVV10": -0.5, "optB88-vdW": -0.59, "BEEF-vdW": -0.47}, "thickness_Å": 4.4, "each_molecule's_bonds_to_the_face_Å": ["O–Zn 1.93, O–Zn 1.98"], "packings_relaxed_with_the_potential": 215, "DFT's_other_packings_above_it_eV_per_molecule": [0.01, 0.13]}, {"molecules_per_nm²": 2.39, "area_per_molecule_Å²": 41.9, "molecules_in_the_cell": 2, "k_points": "2×2", "energy_of_the_equation_per_molecule_eV": {"rev-vdW-DF2": -3.45, "r²SCAN+rVV10": -3.74, "optB88-vdW": -3.65, "BEEF-vdW": -3.09}, "energy_per_area_in_rev-vdW-DF2_eV_per_nm²": -8.2, "change_of_work_function_eV": {"rev-vdW-DF2": -0.19, "r²SCAN+rVV10": -0.09, "optB88-vdW": -0.18, "BEEF-vdW": -0.06}, "thickness_Å": 4.3, "each_molecule's_bonds_to_the_face_Å": ["O–Zn 1.93, O–Zn 1.97", "O–Zn 1.92, O–Zn 1.96"], "packings_relaxed_with_the_potential": 479, "DFT's_other_packings_above_it_eV_per_molecule": [0.02, 0.06], "notes_on_the_results": {"doubts": ["Protons moved as it relaxed. In each cell the molecules have given 3 to the face, where by the equation they give 2. The values are of the relaxed structure."]}}], "between_the_densities": {"molecules_per_nm²_with_the_lowest_energy_per_molecule": {"rev-vdW-DF2": 2.39, "r²SCAN+rVV10": 2.39, "optB88-vdW": 2.39, "BEEF-vdW": 2.39}, "one_density_is_within_0.05_eV_of_the_lowest_in_every_method": true, "energy_of_each_added_molecule_eV": {"from 2.39 to 2.98 per nm²": {"rev-vdW-DF2": -3.4, "r²SCAN+rVV10": -3.7, "optB88-vdW": -3.6, "BEEF-vdW": -2.9}, "from 2.98 to 3.98 per nm²": {"rev-vdW-DF2": -1.8, "r²SCAN+rVV10": -1.9, "optB88-vdW": -2.0, "BEEF-vdW": -1.3}}, "note": "An added molecule's energy is a small difference between two layers, which magnifies their errors several times."}, "structure_of_one_layer": {"molecules_per_nm²": 3.98, "cell_Å": [[-6.451, 5.196, 0.0], [-3.226, -5.196, 0.0], [0.0, 0.0, 36.0]], "atoms_Å": ["Zn -8.07 0.16 1.34 held", "O -4.84 1.97 1.00 held", "Zn -3.23 2.58 1.82 held", "O -6.46 -0.66 1.96 held", "Zn -6.45 5.18 3.88 held", "O -6.45 1.94 3.77 held", "Zn -4.84 2.56 4.68 held", "O -8.06 -0.67 4.76 held", "Zn -8.09 -0.02 6.64", "O -4.85 1.94 6.59", "Zn -6.45 2.58 7.57", "O -6.45 4.57 7.66", "Zn -6.49 -0.01 9.35", "O -6.48 1.94 9.44", "Zn -4.87 2.46 10.47", "O -8.03 -0.73 10.41", "Zn -4.84 0.16 1.34 held", "O -4.84 -3.22 1.00 held", "Zn -3.23 -2.62 1.82 held", "O -3.23 -0.66 1.96 held", "Zn -6.45 -0.02 3.88 held", "O -3.22 1.94 3.77 held", "Zn -4.84 -2.64 4.68 held", "O -4.84 -0.67 4.76 held", "Zn -4.83 -0.04 6.64", "O -4.83 -3.25 6.60", "Zn -3.23 2.51 7.57", "O -6.46 -0.70 7.53", "Zn -3.17 -0.07 9.54", "O -3.24 1.92 9.48", "Zn -4.83 -2.71 10.41", "O -4.89 -0.69 10.35", "Zn -1.62 0.16 1.34 held", "O -8.07 1.97 1.00 held", "Zn -6.45 2.58 1.82 held", "O -6.46 4.54 1.96 held", "Zn -3.23 -0.02 3.88 held", "O -3.22 -3.26 3.77 held", "Zn -8.06 2.56 4.68 held", "O -1.61 -0.67 4.76 held", "Zn -1.61 -0.04 6.67", "O -8.06 1.96 6.59", "Zn -3.21 -2.66 7.60", "O -3.23 -0.66 7.63", "Zn -6.50 5.16 9.59", "O -3.17 -3.26 9.49", "Zn -1.61 -2.64 10.57", "O -1.62 -0.67 10.52", "O -4.49 -2.95 12.27", "P -4.99 -3.84 13.40", "O -5.15 -5.32 12.94", "O -6.35 -3.34 14.02", "C -3.84 -3.77 14.77", "C -3.66 -2.34 15.31", "H -7.12 -3.24 13.35", "H -2.90 -4.17 14.38", "H -4.21 -4.46 15.55", "H -3.28 -1.68 14.52", "H -2.94 -2.34 16.14", "H -4.61 -1.94 15.68", "O -7.68 1.99 12.37", "P -6.41 1.25 12.84", "O -5.10 1.97 12.34", "O -6.41 -0.22 12.39", "C -6.34 1.36 14.65", "C -6.30 2.81 15.15", "H -7.67 -0.48 11.33", "H -5.45 0.80 14.97", "H -7.22 0.82 15.03", "H -5.37 3.31 14.83", "H -6.33 2.84 16.25", "H -7.15 3.39 14.75", "H -5.21 -0.48 11.29", "H -1.75 -0.35 11.90"]}, "run_times": ["rev-vdW-DF2 relaxation of a molecule in VASP, with the learned potential PET-MAD-S choosing the steps, 4 runs (13 atoms): 267 to 463 s each on 32 vCPUs (AMD EPYC, Intel Xeon).", "single points of a molecule in VASP, in rev-vdW-DF2, optB88-vdW, BEEF-vdW (13 atoms): 203 s on 32 vCPUs (Intel Xeon).", "single points of a molecule in VASP, in r²SCAN+rVV10 (13 atoms): 279 s on 32 vCPUs (AMD EPYC).", "search over packings with the learned potential PET-MAD-S and D3, 18 runs (74 to 106 atoms): 490 to 1,507 s each on 32 vCPUs (AMD EPYC, Intel Xeon).", "rev-vdW-DF2 relaxation in VASP, with the learned potential PET-MAD-S choosing the steps, 10 runs (74 to 106 atoms): 310 to 2,547 s each on 32 vCPUs (AMD EPYC).", "rev-vdW-DF2 relaxation in VASP, with the learned potential PET-MAD-S choosing the steps, 8 runs (32 to 48 atoms): 328 to 1,682 s each on 16 vCPUs (AMD EPYC, Intel Xeon).", "single points in VASP, in rev-vdW-DF2, optB88-vdW, BEEF-vdW, 3 runs (74 to 106 atoms): 747 to 2,000 s each on 32 vCPUs (AMD EPYC).", "single points in VASP, in r²SCAN+rVV10, 6 runs (32 to 106 atoms): 551 to 1,917 s each on 32 vCPUs (AMD EPYC).", "single points in VASP, in rev-vdW-DF2, with spin, 2 runs (74 to 106 atoms): 282 to 1,088 s each on 32 vCPUs (AMD EPYC).", "single points in VASP, in rev-vdW-DF2, optB88-vdW, BEEF-vdW, 3 runs (32 to 48 atoms): 689 to 1,126 s each on 16 vCPUs (AMD EPYC).", "search over packings with the learned potential PET-MAD-S and D3, 9 runs (45 atoms): 221 to 309 s each on 16 vCPUs (AMD EPYC, Intel Xeon).", "single points in VASP, in rev-vdW-DF2, with spin (45 atoms): 444 s on 16 vCPUs (AMD EPYC)."]}